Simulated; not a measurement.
{"subject": "Diffusion of W's own atoms along the Σ13 (510)[001] symmetric tilt boundary of W (bcc)", "series": ["Solutes and the host's own atoms diffusing along the Σ13 (510)[001] symmetric tilt boundary of W (bcc), in which the moving element changes", "Diffusion of the host's own atoms along grain boundaries of W (bcc), in which the boundary changes", "Diffusion of the host's own atoms along the Σ13 (510)[001] symmetric tilt boundary of metals, in which the host changes"], "method": "Plane-wave PAW r²SCAN, at a cutoff of 330 eV, with no spin–orbit coupling, zero-point energy, tunnelling or entropy. The periodic cell has 126 sites and one defect, 9.4 Å from its images. Its size is fixed, as are the atoms at its second boundary, 13.3 Å away. The perfect crystal's cell has 128 sites, and meshes that are about as dense. A learned potential proposed the defect's forms and the hops between them, some of several atoms at once, within about 4.5 Å of the boundary. An optimiser of ours then relaxed on r²SCAN's forces the forms that might be lowest, and the forms and saddles of the lowest routes, aiming at 0.03 eV/Å, on 6 k-points and with a Gaussian smearing of 0.25 eV. Those runs had no spin. Hops in which atoms pass from site to site in a ring round the cell were left out. Each relaxed hop was traced from end to end, in steps that move no atom by more than about 1 Å, so a short one may have no points but its ends and its top. No frequencies were calculated. Each energy is a single point on 30 k-points, with a search for lower electronic states, extrapolated from a smearing of 0.15 eV. There the program solves a few k-points and interpolates to the rest, and the search's trials take a coarser mesh. The other methods are such single points on r²SCAN's deciding structures, on 30 k-points, scaled to their own volume of W: PBEsol (330 eV, lengths × 0.9952) and RPBE (330 eV, lengths × 1.0091). Lengths, charges and moments are r²SCAN's. A route is a chain of hops that carries the defect on without end, at least partly along the named direction, and its migration barrier is its highest point over that defect's lowest form. An activation energy adds the cost of forming that defect, with the host's atoms taken from or given to the perfect crystal.", "known_errors": "In random cases without a gap, a second search, twice as hard and on another potential, changed the easiest direction's value by 0.03 eV on average (2% of the mean value), and by over 0.1 eV in 4 of 32, and the other direction's by 0.02 eV on average (1% of the mean value), and by over 0.1 eV in 3 of 32. In tests, mostly of metals' grain boundaries, a new search in a cell of about twice the area changed the easiest direction's value by 0.15 eV on average (8% of the mean value), and by over 0.1 eV in 7 of 12, and the other direction's by 0.13 eV on average (6% of the mean value), and by over 0.1 eV in 3 of 11. One ordered boundary or interface at 0 K isn't a real one, which is more disordered and has many routes.", "lab_check": "This sort missed its lab check, of activation energies in metals. Differences between guests in one metal were off by 0.41 eV, or 148% of their measured size. Differences between metals' self-diffusion were off by 0.50 eV, or 54% of their measured size. Most guests' measurements are of the triple product, which includes segregation, and were compared with the route's top over the guest in the perfect crystal. The median of three of our higher-energy boundaries stood for a polycrystal. Each was taken in its easiest direction, though a real polycrystal needs the harder ones too.", "clean_boundary": {"method": "r²SCAN", "crystal": "bcc", "sigma": 13, "disorientation_deg": 22.62, "energy_J_m2": 2.472, "excess_volume_A": 0.27, "work_of_separation_J_m2": 5.96, "roomiest_hole_radius_A": 2.35, "roomiest_hole_radius_in_the_bulk_A": 1.77, "repeat_in_coincidence_cells": 1, "found_by": "A search of 2,259 trials on interatomic potentials, ranked by the learned PET-MAD, varied the grains' slide, the boundary's number of atoms and its repeat, at the crystal's composition. r²SCAN relaxed the lowest candidates, and this is the lowest of those that ended soundly, or the simplest that ties with it."}, "doubts": ["Some of these results are doubtful; see the notes after them."], "in_the_perfect_crystal": [{"defect": "the W vacancy", "searched": {"PET-MAD": {"starts": 5, "forms": 1, "paths": 2}, "r²SCAN": {"forms": 1, "paths": 1}}, "forms": [{"form": "A", "emptiest_W_site_before_it_was_emptied": {"neighbours_A": {"W": [2.74, 2.74, 2.74, 2.74, 2.74, 2.74, 2.74, 2.74, 3.17, 3.17, 3.17, 3.17, 3.17, 3.17]}, "next_atom_beyond_those_A": 4.48, "Voronoi_volume_A3": 15.9}, "nearest_atom_to_that_site_now_A": 2.72, "over_the_lowest_form_eV": {"r²SCAN": 0.0}}], "formation_energy_eV": {"r²SCAN": 3.56, "PBEsol": 3.39, "RPBE": 3.18}, "main_hops": [{"hop": 1, "between_forms": ["A", "A"], "atoms_that_move_A": [["W", 2.7]], "W_at_the_top": {"neighbours_A": {"W": [2.67, 2.67, 2.67, 2.68, 2.68, 2.68]}, "next_atom_beyond_those_A": 3.37, "Voronoi_volume_A3": 19.6, "Bader_charge_e": 0.11}, "top_over_its_two_ends_eV": {"r²SCAN": [1.92, 1.92]}, "top_over_the_lowest_form_eV": {"r²SCAN": 1.92}}], "lowest_route_in_any_direction": {"hops_in_a_repeat": 1, "repeat_A": 2.74, "highest_hop": 1, "migration_barrier_eV": {"r²SCAN": 1.92, "PBEsol": 1.76, "RPBE": 1.69}}}, {"defect": "the W interstitial", "searched": {"PET-MAD": {"starts": 35, "forms": 3, "paths": 283}, "r²SCAN": {"forms": 3, "paths": 4, "further_tops_looked_at": 34}}, "forms": [{"form": "A", "W_atom_farthest_off_a_site": {"neighbours_A": {"W": [2.24, 2.29, 2.51, 2.64, 2.64, 2.77, 2.77]}, "next_atom_beyond_those_A": 3.02, "Voronoi_volume_A3": 14.1, "from_the_nearest_W_site_A": 1.12, "Bader_charge_e": -0.31}, "host_atoms_well_off_their_sites": 2, "over_the_lowest_form_eV": {"r²SCAN": 0.0}}, {"form": "B", "W_atom_farthest_off_a_site": {"neighbours_A": {"W": [2.23, 2.29, 2.51, 2.63, 2.64, 2.77, 2.78]}, "next_atom_beyond_those_A": 3.04, "Voronoi_volume_A3": 14.1, "from_the_nearest_W_site_A": 1.12, "Bader_charge_e": -0.31}, "host_atoms_well_off_their_sites": 2, "over_the_lowest_form_eV": {"r²SCAN": 0.0}}, {"form": "C", "W_atom_farthest_off_a_site": {"neighbours_A": {"W": [2.23, 2.29, 2.51, 2.63, 2.65, 2.76, 2.78]}, "next_atom_beyond_those_A": 3.02, "Voronoi_volume_A3": 14.1, "from_the_nearest_W_site_A": 1.12, "Bader_charge_e": -0.31}, "host_atoms_well_off_their_sites": 2, "over_the_lowest_form_eV": {"r²SCAN": 0.0}}], "formation_energy_eV": {"r²SCAN": 11.02, "PBEsol": 10.66, "RPBE": 10.24}, "main_hops": [{"hop": 1, "between_forms": ["C", "C"], "atoms_that_move_A": [["W", 1.17], ["W", 1.17], ["W", 0.89], ["W", 0.89]], "W_at_the_top": {"neighbours_A": {"W": [2.27, 2.27, 2.57, 2.57, 2.7, 2.7, 2.83, 2.84]}, "next_atom_beyond_those_A": 3.3, "Voronoi_volume_A3": 14.1, "Bader_charge_e": -0.35}, "top_over_its_two_ends_eV": {"r²SCAN": [0.07, 0.07]}, "top_over_the_lowest_form_eV": {"r²SCAN": 0.07}}], "lowest_route_in_any_direction": {"hops_in_a_repeat": 2, "repeat_A": 10.98, "highest_hop": 1, "migration_barrier_eV": {"r²SCAN": 0.07, "PBEsol": 0.03, "RPBE": 0.05}}}], "at_the_boundary": [{"defect": "the W vacancy", "searched": {"PET-MAD": {"starts": 40, "forms": 10, "paths": 67}, "r²SCAN": {"forms": 9, "paths": 6, "further_tops_looked_at": 1}}, "forms": [{"form": "A", "emptiest_W_site_before_it_was_emptied": {"height_A": 1.28, "neighbours_A": {"W": [2.57, 2.64, 2.64, 2.69, 2.69, 2.74, 2.74, 2.99, 3.17, 3.17, 3.24, 3.3]}, "next_atom_beyond_those_A": 4.08, "Voronoi_volume_A3": 16.4}, "nearest_atom_to_that_site_now_A": 2.24, "over_the_lowest_form_eV": {"r²SCAN": 0.0}}, {"form": "B", "emptiest_W_site_before_it_was_emptied": {"height_A": 1.28, "neighbours_A": {"W": [2.57, 2.64, 2.64, 2.69, 2.69, 2.74, 2.74, 2.99, 3.17, 3.17, 3.24, 3.3]}, "next_atom_beyond_those_A": 4.08, "Voronoi_volume_A3": 16.4}, "nearest_atom_to_that_site_now_A": 1.52, "host_atoms_well_off_their_sites": 1, "over_the_lowest_form_eV": {"r²SCAN": 0.31}}, {"form": "C", "emptiest_W_site_before_it_was_emptied": {"height_A": 1.28, "neighbours_A": {"W": [2.57, 2.64, 2.64, 2.69, 2.69, 2.74, 2.74, 2.99, 3.17, 3.17, 3.24, 3.3]}, "next_atom_beyond_those_A": 4.08, "Voronoi_volume_A3": 16.4}, "nearest_atom_to_that_site_now_A": 1.9, "host_atoms_well_off_their_sites": 1, "over_the_lowest_form_eV": {"r²SCAN": 0.58}}, {"form": "D", "emptiest_W_site_before_it_was_emptied": {"height_A": 0.0, "neighbours_A": {"W": [2.66, 2.66, 2.66, 2.66, 2.74, 2.74, 2.74, 2.74, 3.04, 3.04, 3.17, 3.17, 3.21]}, "next_atom_beyond_those_A": 4.33, "Voronoi_volume_A3": 15.4}, "nearest_atom_to_that_site_now_A": 2.59, "over_the_lowest_form_eV": {"r²SCAN": 1.34}}, {"form": "E", "emptiest_W_site_before_it_was_emptied": {"height_A": 3.0, "neighbours_A": {"W": [2.69, 2.69, 2.69, 2.69, 2.76, 2.76, 2.83, 2.83, 3.04, 3.11, 3.13, 3.17, 3.17, 3.28]}, "next_atom_beyond_those_A": 4.39, "Voronoi_volume_A3": 15.8}, "nearest_atom_to_that_site_now_A": 2.52, "over_the_lowest_form_eV": {"r²SCAN": 1.42}}, {"form": "F", "emptiest_W_site_before_it_was_emptied": {"height_A": 3.51, "neighbours_A": {"W": [2.71, 2.71, 2.73, 2.73, 2.76, 2.76, 2.76, 2.76]}, "next_atom_beyond_those_A": 3.13, "Voronoi_volume_A3": 16.0}, "nearest_atom_to_that_site_now_A": 2.64, "over_the_lowest_form_eV": {"r²SCAN": 1.67}}, {"form": "G", "emptiest_W_site_before_it_was_emptied": {"height_A": 1.63, "neighbours_A": {"W": [2.66, 2.66, 2.73, 2.73, 2.83, 2.83, 2.91, 2.91, 3.05, 3.17, 3.17, 3.24, 3.24, 3.25]}, "next_atom_beyond_those_A": 4.34, "Voronoi_volume_A3": 16.5}, "nearest_atom_to_that_site_now_A": 2.58, "over_the_lowest_form_eV": {"r²SCAN": 1.85}}, {"form": "H", "emptiest_W_site_before_it_was_emptied": {"height_A": 4.79, "neighbours_A": {"W": [2.69, 2.69, 2.74, 2.74, 2.75, 2.75, 2.76, 2.76, 3.15, 3.17, 3.17, 3.19, 3.19, 3.24]}, "next_atom_beyond_those_A": 4.34, "Voronoi_volume_A3": 15.8}, "nearest_atom_to_that_site_now_A": 2.63, "over_the_lowest_form_eV": {"r²SCAN": 2.1}}], "formation_energy_eV": {"r²SCAN": 1.72, "PBEsol": 1.71, "RPBE": 1.59}, "main_hops": [{"hop": 1, "between_forms": ["A", "C"], "atoms_that_move_A": [["W", 1.01]], "W_at_the_top": {"height_A": 1.43, "neighbours_A": {"W": [2.59, 2.65, 2.8, 2.88, 3.08, 3.1, 3.12, 3.22]}, "next_atom_beyond_those_A": 3.33, "Voronoi_volume_A3": 20.1, "Bader_charge_e": 0.06}, "top_over_its_two_ends_eV": {"r²SCAN": [0.6, 0.01]}, "top_over_the_lowest_form_eV": {"r²SCAN": 0.6}}, {"hop": 2, "between_forms": ["C", "C"], "atoms_that_move_A": [["W", 2.06], ["W", 2.06]], "W_at_the_top": {"height_A": 1.38, "neighbours_A": {"W": [2.57, 2.59, 2.68, 2.76, 2.78, 2.79, 2.84, 2.88]}, "next_atom_beyond_those_A": 3.27, "Voronoi_volume_A3": 17.9, "Bader_charge_e": -0.03}, "top_over_its_two_ends_eV": {"r²SCAN": [0.72, 0.72]}, "top_over_the_lowest_form_eV": {"r²SCAN": 1.31}}, {"hop": 3, "between_forms": ["C", "F"], "atoms_that_move_A": [["W", 2.56], ["W", 1.83]], "W_at_the_top": {"height_A": 2.44, "neighbours_A": {"W": [2.65, 2.66, 2.68, 2.76, 2.81, 2.84, 2.94, 2.97, 3.19, 3.29]}, "next_atom_beyond_those_A": 3.64, "Voronoi_volume_A3": 18.8, "Bader_charge_e": 0.07}, "top_over_its_two_ends_eV": {"r²SCAN": [1.72, 0.63]}, "top_over_the_lowest_form_eV": {"r²SCAN": 2.3}}, {"hop": 4, "between_forms": ["A", "D"], "atoms_that_move_A": [["W", 2.66]], "W_at_the_top": {"height_A": 0.69, "neighbours_A": {"W": [2.46, 2.5, 2.7, 2.71, 2.82, 2.9, 3.1]}, "next_atom_beyond_those_A": 3.31, "Voronoi_volume_A3": 18.8, "Bader_charge_e": 0.08}, "top_over_its_two_ends_eV": {"r²SCAN": [2.33, 0.99]}, "top_over_the_lowest_form_eV": {"r²SCAN": 2.33}}, {"hop": 5, "between_forms": ["D", "G"], "atoms_that_move_A": [["W", 2.51]], "W_at_the_top": {"height_A": 0.56, "neighbours_A": {"W": [2.62, 2.63, 2.75, 2.76, 2.78, 2.83, 3.04, 3.2]}, "next_atom_beyond_those_A": 3.38, "Voronoi_volume_A3": 19.6, "Bader_charge_e": 0.1}, "top_over_its_two_ends_eV": {"r²SCAN": [1.39, 0.89]}, "top_over_the_lowest_form_eV": {"r²SCAN": 2.74}}, {"hop": 6, "between_forms": ["F", "G"], "atoms_that_move_A": [["W", 2.67]], "W_at_the_top": {"height_A": 2.67, "neighbours_A": {"W": [2.58, 2.6, 2.73, 2.78, 2.8, 3.02, 3.05, 3.28, 3.28, 3.33]}, "next_atom_beyond_those_A": 3.7, "Voronoi_volume_A3": 20.0, "Bader_charge_e": 0.11}, "top_over_its_two_ends_eV": {"r²SCAN": [1.79, 1.62]}, "top_over_the_lowest_form_eV": {"r²SCAN": 3.47}}], "lowest_route_along_[001]": {"hops_in_a_repeat": 3, "repeat_A": {"[001]": 3.17, "[1-50]": 0.0}, "highest_hop": 2, "migration_barrier_eV": {"r²SCAN": 1.31, "PBEsol": 1.22, "RPBE": 1.16}}, "lowest_route_along_[1-50]": {"hops_in_a_repeat": 5, "repeat_A": {"[001]": 7.92, "[1-50]": 8.08}, "highest_hop": 6, "migration_barrier_eV": {"r²SCAN": 3.47, "PBEsol": 3.19, "RPBE": 3.05}}}, {"defect": "the W interstitial", "searched": {"PET-MAD": {"starts": 105, "forms": 3, "paths": 29}, "r²SCAN": {"forms": 3, "paths": 1}}, "forms": [{"form": "A", "W_atom_farthest_off_a_site": {"height_A": 0.0, "neighbours_A": {"W": [2.5, 2.5, 2.51, 2.52, 2.77, 2.77, 2.77, 2.77]}, "next_atom_beyond_those_A": 3.44, "Voronoi_volume_A3": 15.4, "from_the_nearest_W_site_A": 2.03, "Bader_charge_e": -0.36}, "host_atoms_well_off_their_sites": 1, "over_the_lowest_form_eV": {"r²SCAN": 0.0}}, {"form": "B", "W_atom_farthest_off_a_site": {"height_A": 0.22, "neighbours_A": {"W": [2.47, 2.57, 2.57, 2.57, 2.58, 2.67, 2.67, 2.74]}, "next_atom_beyond_those_A": 3.22, "Voronoi_volume_A3": 15.0, "from_the_nearest_W_site_A": 2.08, "Bader_charge_e": -0.42}, "host_atoms_well_off_their_sites": 1, "over_the_lowest_form_eV": {"r²SCAN": 0.17}}, {"form": "C", "W_atom_farthest_off_a_site": {"height_A": 0.4, "neighbours_A": {"W": [2.45, 2.49, 2.62, 2.62, 2.74, 2.79, 2.82, 2.93, 3.0, 3.07, 3.09]}, "next_atom_beyond_those_A": 3.59, "Voronoi_volume_A3": 15.2, "from_the_nearest_W_site_A": 1.82, "Bader_charge_e": -0.2}, "host_atoms_well_off_their_sites": 4, "over_the_lowest_form_eV": {"r²SCAN": 1.82}}], "formation_energy_eV": {"r²SCAN": 1.96, "PBEsol": 1.89, "RPBE": 1.8}, "main_hops": [{"hop": 1, "between_forms": ["A", "A"], "atoms_that_move_A": [["W", 1.62], ["W", 1.62]], "W_at_the_top": {"height_A": 0.03, "neighbours_A": {"W": [2.41, 2.42, 2.55, 2.58]}, "next_atom_beyond_those_A": 2.9, "Voronoi_volume_A3": 16.9, "Bader_charge_e": -0.2}, "top_over_its_two_ends_eV": {"r²SCAN": [0.97, 0.97]}, "top_over_the_lowest_form_eV": {"r²SCAN": 0.97}}], "lowest_route_along_[001]": {"hops_in_a_repeat": 1, "repeat_A": {"[001]": 3.17, "[1-50]": 0.0}, "highest_hop": 1, "migration_barrier_eV": {"r²SCAN": 0.97, "PBEsol": 0.91, "RPBE": 0.88}}, "lowest_route_along_[1-50]": "None was finished."}], "result": {"in the perfect crystal": {"carried_in_r²SCAN_by": "the W vacancy", "activation_energy_eV": {"r²SCAN": 5.49, "PBEsol": 5.15, "RPBE": 4.87}}, "along [001]": {"carried_in_r²SCAN_by": "the W interstitial", "activation_energy_eV": {"r²SCAN": 2.93, "PBEsol": 2.8, "RPBE": 2.68}}, "along [1-50]": {"carried_in_r²SCAN_by": "the W vacancy", "activation_energy_eV": {"r²SCAN": 5.19, "PBEsol": 4.91, "RPBE": 4.64}}, "easiest_direction_less_the_perfect_crystal_eV": {"r²SCAN": -2.56, "PBEsol": -2.34, "RPBE": -2.19}, "agreement": "The methods agree on the sign. In r²SCAN, PBEsol and RPBE the activation energy is lower along the boundary. They span 0.37 eV, or 14% of the largest.", "log10_rates": {"about": "The common logarithm of (kT/h) exp(−E/kT), per second, with that activation energy as E. The prefactor is assumed, and entropies and correlation are left out, so it may be off by a few powers of ten.", "at_100_C": {"easiest direction": {"r²SCAN": -26.7, "PBEsol": -24.9, "RPBE": -23.3, "spread": 3.4}, "perfect crystal": {"r²SCAN": -61.3, "PBEsol": -56.7, "RPBE": -52.9, "spread": 8.4}}, "at_400_C": {"easiest direction": {"r²SCAN": -8.8, "PBEsol": -7.8, "RPBE": -6.9, "spread": 1.9}, "perfect crystal": {"r²SCAN": -28.0, "PBEsol": -25.4, "RPBE": -23.3, "spread": 4.7}}}}, "structures": {"of": "the W interstitial, at the boundary, relaxed in r²SCAN", "cell_A": [[4.7535, 8.0794, 0.0], [-4.7535, 8.0794, 0.0], [0.0, 0.0, 26.6364]], "boundary_at_z_A": 13.32, "symbols": "W W W W W W W W W W W W W W W W W W W W W W W W W W W W W W W W W W W W W W W W W W W W W W W W W W W W W W W W W W W W W W W W W W W W W W W W W W W W W W W W W W W W W W W W W W W W W W W W W W W W W W W W W W W W W W W W W W W W W W W W W W W W W W W", "lowest_form_A": [[2.38, 2.79, 0.0], [-0.79, 6.0, 0.0], [0.79, 7.83, 1.28], [0.79, 4.61, 1.63], [0.79, 4.61, 25.01], [0.79, 7.83, 25.35], [0.79, 10.87, 0.0], [-2.38, 14.08, 0.0], [-0.79, 15.91, 1.28], [-0.79, 12.69, 1.63], [-0.79, 12.69, 25.01], [-0.79, 15.91, 25.35], [3.96, 10.87, 0.0], [0.79, 14.08, 0.0], [2.38, 15.91, 1.28], [2.38, 12.69, 1.63], [2.38, 12.69, 25.01], [2.38, 15.91, 25.35], [0.79, 1.62, 2.22], [-0.79, 6.5, 2.98], [2.38, 3.42, 3.48], [2.38, 0.33, 4.18], [0.79, 5.27, 4.76], [0.79, 2.18, 5.35], [-0.79, 7.15, 5.99], [-0.79, 4.04, 6.61], [2.38, 0.94, 7.22], [0.8, 5.89, 7.84], [0.79, 2.8, 8.46], [-0.77, 7.76, 9.02], [-0.77, 4.65, 9.72], [2.38, 1.56, 10.26], [0.82, 6.46, 10.94], [0.83, 3.43, 11.61], [0.74, 0.26, 11.97], [-0.21, 5.28, 13.31], [2.38, 2.02, 13.32], [0.74, 0.26, 14.67], [0.83, 3.43, 15.02], [0.82, 6.46, 15.7], [2.38, 1.56, 16.37], [-0.77, 4.65, 16.91], [-0.77, 7.77, 17.62], [0.79, 2.8, 18.18], [0.8, 5.89, 18.79], [2.38, 0.94, 19.42], [-0.79, 4.04, 20.03], [-0.79, 7.14, 20.64], [0.79, 2.18, 21.28], [0.79, 5.27, 21.88], [2.38, 0.33, 22.46], [2.38, 3.42, 23.16], [-0.79, 6.5, 23.65], [0.79, 1.62, 24.42], [-0.79, 9.7, 2.22], [-2.38, 14.58, 2.98], [0.79, 11.5, 3.48], [0.79, 8.41, 4.18], [-0.79, 13.35, 4.76], [-0.79, 10.26, 5.35], [-2.38, 15.23, 6.0], [-2.38, 12.11, 6.61], [0.8, 9.02, 7.23], [-0.8, 13.97, 7.84], [-0.79, 10.88, 8.46], [-2.37, 15.83, 9.05], [-2.37, 12.72, 9.73], [0.81, 9.66, 10.28], [-0.82, 14.54, 10.94], [-0.82, 11.51, 11.61], [-0.74, 8.34, 11.97], [-2.37, 13.52, 13.32], [0.81, 10.2, 13.32], [-0.74, 8.34, 14.67], [-0.82, 11.5, 15.02], [-0.82, 14.54, 15.7], [0.81, 9.66, 16.36], [-2.38, 12.72, 16.91], [-2.38, 15.83, 17.59], [-0.79, 10.88, 18.18], [-0.8, 13.97, 18.79], [0.8, 9.02, 19.41], [-2.38, 12.11, 20.03], [-2.38, 15.23, 20.64], [-0.79, 10.26, 21.28], [-0.79, 13.35, 21.88], [0.79, 8.41, 22.46], [0.79, 11.49, 23.16], [-2.38, 14.58, 23.65], [-0.79, 9.7, 24.41], [2.38, 9.7, 2.22], [0.79, 14.58, 2.98], [3.96, 11.5, 3.48], [3.96, 8.41, 4.18], [2.38, 13.35, 4.76], [2.38, 10.26, 5.35], [0.79, 15.22, 5.99], [0.79, 12.12, 6.61], [3.96, 9.02, 7.23], [2.38, 13.98, 7.83], [2.38, 10.89, 8.47], [0.78, 15.84, 9.02], [0.78, 12.73, 9.72], [3.95, 9.67, 10.28], [2.38, 14.58, 10.82], [2.38, 11.62, 11.66], [2.38, 8.33, 12.02], [0.21, 13.36, 13.32], [3.95, 10.2, 13.32], [2.38, 8.33, 14.61], [2.38, 11.62, 14.97], [2.38, 14.64, 13.32], [3.95, 9.66, 16.36], [0.78, 12.73, 16.91], [0.78, 15.84, 17.62], [2.38, 10.89, 18.16], [2.38, 13.97, 18.8], [3.96, 9.02, 19.41], [0.79, 12.12, 20.03], [0.79, 15.22, 20.64], [2.38, 10.26, 21.28], [2.38, 13.35, 21.88], [3.96, 8.41, 22.46], [3.96, 11.49, 23.16], [0.79, 14.58, 23.65], [2.38, 9.7, 24.42], [-2.37, 6.51, 15.81]], "top_of_the_easiest_route_A": [[2.38, 2.79, 0.0], [-0.79, 6.0, 0.0], [0.79, 7.83, 1.28], [0.79, 4.61, 1.63], [0.79, 4.61, 25.01], [0.79, 7.83, 25.35], [0.79, 10.87, 0.0], [-2.38, 14.08, 0.0], [-0.79, 15.91, 1.28], [-0.79, 12.69, 1.63], [-0.79, 12.69, 25.01], [-0.79, 15.91, 25.35], [3.96, 10.87, 0.0], [0.79, 14.08, 0.0], [2.38, 15.91, 1.28], [2.38, 12.69, 1.63], [2.38, 12.69, 25.01], [2.38, 15.91, 25.35], [0.79, 1.62, 2.22], [-0.79, 6.5, 2.98], [2.38, 3.42, 3.48], [2.37, 0.34, 4.18], [0.79, 5.27, 4.75], [0.79, 2.18, 5.35], [-0.8, 7.15, 5.98], [-0.8, 4.03, 6.61], [2.37, 0.94, 7.22], [0.79, 5.89, 7.82], [0.78, 2.8, 8.47], [-0.8, 7.77, 9.0], [-0.8, 4.65, 9.72], [2.36, 1.58, 10.28], [0.81, 6.48, 10.84], [0.8, 3.5, 11.65], [0.8, 0.22, 12.02], [0.41, 6.05, 13.35], [2.38, 2.1, 13.32], [0.82, 0.22, 14.61], [0.82, 3.51, 14.99], [0.84, 6.49, 15.83], [2.38, 1.58, 16.36], [-0.78, 4.65, 16.92], [-0.78, 7.77, 17.63], [0.8, 2.8, 18.17], [0.8, 5.89, 18.82], [2.38, 0.94, 19.42], [-0.79, 4.04, 20.03], [-0.79, 7.15, 20.65], [0.8, 2.18, 21.29], [0.8, 5.27, 21.89], [2.38, 0.34, 22.46], [2.38, 3.41, 23.16], [-0.79, 6.5, 23.66], [0.79, 1.62, 24.42], [-0.8, 9.7, 2.22], [-2.38, 14.58, 2.98], [0.79, 11.5, 3.48], [0.79, 8.41, 4.18], [-0.8, 13.35, 4.76], [-0.8, 10.26, 5.35], [-2.38, 15.23, 5.99], [-2.38, 12.11, 6.6], [0.79, 9.02, 7.22], [-0.8, 13.97, 7.84], [-0.8, 10.88, 8.45], [-2.37, 15.84, 9.03], [-2.37, 12.72, 9.72], [0.8, 9.65, 10.28], [-0.8, 14.55, 10.93], [-0.79, 11.52, 11.61], [-0.8, 8.35, 11.96], [-2.02, 13.46, 13.3], [0.79, 10.18, 13.32], [-0.78, 8.35, 14.67], [-0.79, 11.51, 15.03], [-0.78, 14.55, 15.7], [0.81, 9.65, 16.36], [-2.35, 12.72, 16.93], [-2.35, 15.85, 17.61], [-0.78, 10.88, 18.18], [-0.78, 13.98, 18.8], [0.8, 9.02, 19.42], [-2.37, 12.11, 20.03], [-2.37, 15.23, 20.65], [-0.79, 10.26, 21.29], [-0.79, 13.35, 21.88], [0.8, 8.41, 22.46], [0.8, 11.5, 23.16], [-2.37, 14.58, 23.66], [-0.79, 9.7, 24.42], [2.37, 9.7, 2.22], [0.79, 14.58, 2.98], [3.96, 11.5, 3.48], [3.96, 8.41, 4.18], [2.37, 13.35, 4.75], [2.37, 10.26, 5.35], [0.78, 15.23, 5.99], [0.79, 12.11, 6.6], [3.96, 9.02, 7.22], [2.37, 13.97, 7.82], [2.37, 10.88, 8.47], [0.77, 15.85, 9.02], [0.77, 12.72, 9.71], [3.95, 9.65, 10.29], [2.33, 14.57, 10.81], [2.36, 11.59, 11.65], [2.35, 8.3, 12.02], [0.44, 13.45, 13.35], [3.96, 10.18, 13.32], [2.37, 8.3, 14.61], [2.37, 11.58, 14.99], [2.76, 14.13, 13.29], [3.97, 9.65, 16.34], [0.79, 12.72, 16.92], [0.79, 15.85, 17.61], [2.39, 10.88, 18.17], [2.38, 13.97, 18.81], [3.97, 9.02, 19.42], [0.8, 12.11, 20.03], [0.8, 15.23, 20.64], [2.38, 10.26, 21.28], [2.38, 13.35, 21.88], [3.97, 8.41, 22.46], [3.96, 11.49, 23.16], [0.8, 14.58, 23.65], [2.38, 9.7, 24.42], [-2.39, 6.48, 15.8]]}, "notes_on_the_results": {"doubts": ["The activation energy in the easiest direction may be too high, as a route that might be lower wasn't finished.", "The activation energy along [1-50] may be too high, as a route that might be lower wasn't finished."]}, "run_times": ["search for forms and paths on the learned potential PET-MAD, 3 runs (125 to 129 atoms): 28 to 684 s each on 16 vCPUs (AMD EPYC).", "r²SCAN relaxations of forms, paths and saddles in the DFT code, 20 runs (125 to 129 atoms): 114 to 3,498 s each on 8 vCPUs (AMD EPYC, Intel Xeon).", "search for forms and paths on the learned potential PET-MAD, 19 runs (125 to 129 atoms): 2 to 5,157 s each on 8 vCPUs (AMD EPYC, AMD EPYC 9755, Intel Xeon).", "r²SCAN single point, with a search for lower electronic states, in the DFT code, 20 runs (125 to 129 atoms): 32 to 52 s each on one H100.", "PBEsol stresses of the perfect crystal, for its lattice, in the DFT code (1 atoms): 4 s on 16 vCPUs (AMD EPYC).", "PBEsol single point, with a search for lower electronic states, in the DFT code, 7 runs (125 to 129 atoms): 17 to 24 s each on one H100.", "RPBE stresses of the perfect crystal, for its lattice, in the DFT code (1 atoms): 5 s on 16 vCPUs (AMD EPYC).", "RPBE single point, with a search for lower electronic states, in the DFT code, 8 runs (125 to 129 atoms): 14 to 32 s each on one H100.", "r²SCAN single point, with a search for lower electronic states, in the DFT code, 2 runs (126 to 128 atoms): 241 to 993 s each on 16 vCPUs (AMD EPYC, Intel Xeon).", "PBEsol single point, with a search for lower electronic states, in the DFT code, 2 runs (126 to 128 atoms): 88 to 506 s each on 16 vCPUs (AMD EPYC, Intel Xeon).", "RPBE single point, with a search for lower electronic states, in the DFT code, 2 runs (126 to 128 atoms): 81 to 313 s each on 16 vCPUs (AMD EPYC).", "r²SCAN single point, with a search for lower electronic states, in the DFT code, 4 runs (127 to 129 atoms): 28 to 35 s each on one H200.", "PBEsol single point, with a search for lower electronic states, in the DFT code, 3 runs (127 to 129 atoms): 13 to 17 s each on one H200.", "r²SCAN relaxations of forms, paths and saddles in the DFT code, 8 runs (129 atoms): 10 to 138 s each on one H100.", "force constants on the learned potential PET-MAD, from which DFT's optimiser starts, 3 runs (129 atoms): 36 to 66 s each on 8 vCPUs (AMD EPYC 9755).", "RPBE single point, with a search for lower electronic states, in the DFT code, 2 runs (129 atoms): 13 to 16 s each on one H200."]}